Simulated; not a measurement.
{"series": "Thermal ALD from CoH(PF3)4 and SiH3CH3", "what_changes": "the film or its face", "about": "These values are gathered from the members' own records, and the series may have further members that aren't given here. A pair of members is compared in the methods that have both. The methods disagree on it if two put it in opposite orders, each by more than any stated margin, and it's otherwise too close to tell if one is within that margin. Signs are counted likewise. A percentage is null where the mean size is within the margin. Agreement between methods doesn't show that they're right.", "quantities": [{"quantity": "the lowest temperature at which the precursor by itself goes on depositing its metal, or a carbide, nitride, oxide or phosphide of it, in K", "methods_and_checks": ["Our own mean-field simulations of thermal ALD on one face of the film, every 25 °C from 50 to 650 °C, with rate constants from plane-wave DFT: rev-vdW-DF2's structures and vibrations, and each functional's single points. Doses are 10 Pa of the precursor for 2 s and 100 Pa of each co-reactant for 10 s. optB88-vdW is close kin to rev-vdW-DF2, and RPBE has no dispersion, which can give a molecule a false barrier to landing. The model has only the film's own surface and buries free carbon only where a quantity says so, so it can miss the decomposition that ends a real window. It assumes that by-products never return, so that an uphill cycle can run, that a dose of Si or B limits itself, and that just one layer of a compound film can react in a cycle, and mixes freely. It also assumes that H and a co-reactant's own species don't crowd the precursor's, though in DFT's layers they do. Many windows rest on that, so a note gives rev-vdW-DF2's value with shared crowding where it differs. Each cycle has its own list of steps, whose choice can change a carbon-bearing precursor's growth hundreds of times, and decide whether there is any. A full layer can jam, since a step's products need their whole size in it, which can give a false lack of growth. Growth can be very sensitive to those sizes: making one residue 7% smaller cut one cycle's a hundredfold, and giving fragments that differ only in H their own sizes, in place of one, moved some onsets by over 200 K, in several functionals alike. Growth counts as the film's where it's near its composition, the precursor doesn't go on depositing with its residues, and no one foreign solid stays favoured, with over one atom a nm² of its foreign elements on the face, through all the doses (in unlimited growth, the precursor's) of the last cycle, or of most of the last ones where they swing. One usually is after some dose, so a real film may be impure. Growth doesn't count as self-limited where a longer dose of the precursor, or of a co-reactant with Al or Zn, was found to raise the deposit steeply, to several layers. All four functionals put every checked deposition from a halide, a carbonyl or RuO4 too far uphill, by about half of its enthalpy's mean size, so a lack of growth, or etching, may be false even where they agree. This model missed our pass mark against published processes (70% of each outcome right, and temperatures within 50 K, better than guessing their median and 75% in order). So did an earlier version, whose cases guided its changes. It ran at its own doses, on flat faces, and is fitted to no case, but wasn't built blind to any. Growth counted, self-limited or not, at any temperature that the paper tried, unless one foreign solid stayed favoured. The figures are rev-vdW-DF2's. Its new cases are too few for a pass. Of 6 processes that grew the metal, it grew it in 3, but all of those are just old cases with one more dose. In 6 that grew an oxide or a nitride, it grew no metal, but nothing else either. For 7 precursors, its temperatures of decomposition were a mean 219 K from the published ones (42% of the absolute temperature; +162 K with its sign), or 120 K (23%; +40 K) if their carbon can become graphite, against 85 K for guessing their median. Many of the published ones are only upper bounds, and one is disputed. On the old cases, which are no test of the changes, it grew the metal in 19 of the 24 that did (RPBE in 4, and rev-vdW-DF2 in 2 if every adsorbate crowds every other), and wrongly in 3 of the 11 that didn't. It was off by 78 K (16%; +58 K) in 18 lowest reported temperatures of growth, against 47 K for guessing, and by 267 K (50%; +255 K) in 8 of decomposition, or 126 K (24%; +37 K) with graphite, against 86 K. Temperatures outside 50 to 650 °C count as those ends, and without graphite 9 of the 15 precursors didn't decompose below 650 °C. Most of the processes that grew the metal burn the ligands of Ru, Rh or Ir, and none confirms the model's growth from a chloride, or of a silicide or an aluminide. The model also missed our pass mark on published processes for Co, Cu, Ni, Pt, W and four nitrides, with no silicide or aluminide among them. They were listed beforehand, but the model was then changed after runs on closely related cycles, and a few weren't calculated. In rev-vdW-DF2 it grew the metal in 13 of 15 that did (7 if every adsorbate crowds every other, and 4 in RPBE), though two of those were only a Cu precursor's own decomposition. The count stayed at 13 until more of nitrogen's steps were added, which made it 14, but that came after these results had been seen, so the gain is no test. It grew the metal in just 2 of 12 more that had been set aside as poorer tests. It grew a conducting nitride in 2 of 10 that did, and only from 450 °C. Of 28 that gave an oxide, another nitride or nothing, it wrongly grew the conductor in 11 (4 with that crowding), and nothing in 14. With O₂ or O₃ as the only co-reactant, all 12 processes of Co, Cu, Ni and W really gave oxides, but it gave the metal in 7. It was off by a mean 122 K (23% of the absolute temperature; +89 K with its sign) in 11 lowest reported temperatures of growth, most of all on the nitrides, against 79 K for guessing their median. In 11 temperatures of decomposition, many only bounds and none on Cu or Ni, it was off by 264 K (51%; +264 K), or 135 K (26%; +84 K) with graphite, against 66 K. Those figures count as 650 °C the 2 that didn't grow below that, and the 7 that didn't decompose (1 with graphite)."], "members": [{"member": "CoSi(100)", "note": "None up to 923 K in RPBE. With shared crowding, 873 K. Any metal from the precursor by itself grows at this compound face's rates, though it would soon cover the face, so such growth may be false.", "rev-vdW-DF2": 823.0, "r²SCAN+rVV10": 798.0, "optB88-vdW": 748.0}, {"member": "CoSi₂(110)", "note": "None up to 923 K in rev-vdW-DF2, r²SCAN+rVV10 and RPBE. Any metal from the precursor by itself grows at this compound face's rates, though it would soon cover the face, so such growth may be false. ", "optB88-vdW": 923.0}, {"member": "CoSi₂(111)", "note": "None up to 923 K in r²SCAN+rVV10 and RPBE. With shared crowding, none. Any metal from the precursor by itself grows at this compound face's rates, though it would soon cover the face, so such growth may be false.", "rev-vdW-DF2": 873.0, "optB88-vdW": 598.0}], "agreement": {"margin": 25.0, "all methods": {"on_each_member's_sign": {"agree": 2, "disagree": 0}, "on_each_pair's_order": {"agree": 0, "disagree": 1}}, "rev-vdW-DF2 against optB88-vdW": {"on_each_member's_sign": {"agree": 2, "disagree": 0}, "on_each_pair's_order": {"agree": 0, "disagree": 1}, "mean_difference": 175.0, "mean_absolute_difference_as_percent_of_the_mean_size": 26.0, "mean_absolute_difference_in_changes_between_members_as_percent_of_their_mean_size": 133.3}}}, {"quantity": "the width of the film's window of self-limited growth up to 400 °C, in K (25 for each temperature in it)", "methods_and_checks": ["Our own mean-field simulations of thermal ALD on one face of the film, every 25 °C from 50 to 650 °C, with rate constants from plane-wave DFT: rev-vdW-DF2's structures and vibrations, and each functional's single points. Doses are 10 Pa of the precursor for 2 s and 100 Pa of each co-reactant for 10 s. optB88-vdW is close kin to rev-vdW-DF2, and RPBE has no dispersion, which can give a molecule a false barrier to landing. The model has only the film's own surface and buries free carbon only where a quantity says so, so it can miss the decomposition that ends a real window. It assumes that by-products never return, so that an uphill cycle can run, that a dose of Si or B limits itself, and that just one layer of a compound film can react in a cycle, and mixes freely. It also assumes that H and a co-reactant's own species don't crowd the precursor's, though in DFT's layers they do. Many windows rest on that, so a note gives rev-vdW-DF2's value with shared crowding where it differs. Each cycle has its own list of steps, whose choice can change a carbon-bearing precursor's growth hundreds of times, and decide whether there is any. A full layer can jam, since a step's products need their whole size in it, which can give a false lack of growth. Growth can be very sensitive to those sizes: making one residue 7% smaller cut one cycle's a hundredfold, and giving fragments that differ only in H their own sizes, in place of one, moved some onsets by over 200 K, in several functionals alike. Growth counts as the film's where it's near its composition, the precursor doesn't go on depositing with its residues, and no one foreign solid stays favoured, with over one atom a nm² of its foreign elements on the face, through all the doses (in unlimited growth, the precursor's) of the last cycle, or of most of the last ones where they swing. One usually is after some dose, so a real film may be impure. Growth doesn't count as self-limited where a longer dose of the precursor, or of a co-reactant with Al or Zn, was found to raise the deposit steeply, to several layers. All four functionals put every checked deposition from a halide, a carbonyl or RuO4 too far uphill, by about half of its enthalpy's mean size, so a lack of growth, or etching, may be false even where they agree. This model missed our pass mark against published processes (70% of each outcome right, and temperatures within 50 K, better than guessing their median and 75% in order). So did an earlier version, whose cases guided its changes. It ran at its own doses, on flat faces, and is fitted to no case, but wasn't built blind to any. Growth counted, self-limited or not, at any temperature that the paper tried, unless one foreign solid stayed favoured. The figures are rev-vdW-DF2's. Its new cases are too few for a pass. Of 6 processes that grew the metal, it grew it in 3, but all of those are just old cases with one more dose. In 6 that grew an oxide or a nitride, it grew no metal, but nothing else either. For 7 precursors, its temperatures of decomposition were a mean 219 K from the published ones (42% of the absolute temperature; +162 K with its sign), or 120 K (23%; +40 K) if their carbon can become graphite, against 85 K for guessing their median. Many of the published ones are only upper bounds, and one is disputed. On the old cases, which are no test of the changes, it grew the metal in 19 of the 24 that did (RPBE in 4, and rev-vdW-DF2 in 2 if every adsorbate crowds every other), and wrongly in 3 of the 11 that didn't. It was off by 78 K (16%; +58 K) in 18 lowest reported temperatures of growth, against 47 K for guessing, and by 267 K (50%; +255 K) in 8 of decomposition, or 126 K (24%; +37 K) with graphite, against 86 K. Temperatures outside 50 to 650 °C count as those ends, and without graphite 9 of the 15 precursors didn't decompose below 650 °C. Most of the processes that grew the metal burn the ligands of Ru, Rh or Ir, and none confirms the model's growth from a chloride, or of a silicide or an aluminide. The model also missed our pass mark on published processes for Co, Cu, Ni, Pt, W and four nitrides, with no silicide or aluminide among them. They were listed beforehand, but the model was then changed after runs on closely related cycles, and a few weren't calculated. In rev-vdW-DF2 it grew the metal in 13 of 15 that did (7 if every adsorbate crowds every other, and 4 in RPBE), though two of those were only a Cu precursor's own decomposition. The count stayed at 13 until more of nitrogen's steps were added, which made it 14, but that came after these results had been seen, so the gain is no test. It grew the metal in just 2 of 12 more that had been set aside as poorer tests. It grew a conducting nitride in 2 of 10 that did, and only from 450 °C. Of 28 that gave an oxide, another nitride or nothing, it wrongly grew the conductor in 11 (4 with that crowding), and nothing in 14. With O₂ or O₃ as the only co-reactant, all 12 processes of Co, Cu, Ni and W really gave oxides, but it gave the metal in 7. It was off by a mean 122 K (23% of the absolute temperature; +89 K with its sign) in 11 lowest reported temperatures of growth, most of all on the nitrides, against 79 K for guessing their median. In 11 temperatures of decomposition, many only bounds and none on Cu or Ni, it was off by 264 K (51%; +264 K), or 135 K (26%; +84 K) with graphite, against 66 K. Those figures count as 650 °C the 2 that didn't grow below that, and the 7 that didn't decompose (1 with graphite)."], "members": [{"member": "CoSi(100)", "note": "Any metal from the precursor by itself grows at this compound face's rates, though it would soon cover the face, so such growth may be false.", "rev-vdW-DF2": 0.0, "r²SCAN+rVV10": 0.0, "optB88-vdW": 0.0, "RPBE": 0.0}, {"member": "CoSi₂(110)", "note": "Any metal from the precursor by itself grows at this compound face's rates, though it would soon cover the face, so such growth may be false. ", "rev-vdW-DF2": 0.0, "r²SCAN+rVV10": 0.0, "optB88-vdW": 0.0, "RPBE": 0.0}, {"member": "CoSi₂(111)", "note": "Any metal from the precursor by itself grows at this compound face's rates, though it would soon cover the face, so such growth may be false. Growth counts as self-limited at 425 to 600 °C in optB88-vdW, though it's unlimited at a lower temperature. Only thresholds tell the two apart, so it may still rise in step with the dose.", "rev-vdW-DF2": 0.0, "r²SCAN+rVV10": 0.0, "optB88-vdW": 0.0, "RPBE": 0.0}], "agreement": {"margin": 25.0, "all methods but RPBE": {"on_each_member's_sign": {"agree": 0, "disagree": 0, "too_close_to_tell": 3}, "on_each_pair's_order": {"agree": 0, "disagree": 0, "too_close_to_tell": 3}}, "all methods": {"on_each_member's_sign": {"agree": 0, "disagree": 0, "too_close_to_tell": 3}, "on_each_pair's_order": {"agree": 0, "disagree": 0, "too_close_to_tell": 3}}, "r²SCAN+rVV10 against rev-vdW-DF2": {"on_each_member's_sign": {"agree": 0, "disagree": 0, "too_close_to_tell": 3}, "on_each_pair's_order": {"agree": 0, "disagree": 0, "too_close_to_tell": 3}, "mean_difference": 0.0, "mean_absolute_difference_as_percent_of_the_mean_size": null, "mean_absolute_difference_in_changes_between_members_as_percent_of_their_mean_size": null}, "optB88-vdW against rev-vdW-DF2": {"on_each_member's_sign": {"agree": 0, "disagree": 0, "too_close_to_tell": 3}, "on_each_pair's_order": {"agree": 0, "disagree": 0, "too_close_to_tell": 3}, "mean_difference": 0.0, "mean_absolute_difference_as_percent_of_the_mean_size": null, "mean_absolute_difference_in_changes_between_members_as_percent_of_their_mean_size": null}, "RPBE against rev-vdW-DF2": {"on_each_member's_sign": {"agree": 0, "disagree": 0, "too_close_to_tell": 3}, "on_each_pair's_order": {"agree": 0, "disagree": 0, "too_close_to_tell": 3}, "mean_difference": 0.0, "mean_absolute_difference_as_percent_of_the_mean_size": null, "mean_absolute_difference_in_changes_between_members_as_percent_of_their_mean_size": null}}}]}